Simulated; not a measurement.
{"subject": "Diffusion of Si along the Σ5 (210)[001] symmetric tilt boundary of Al (fcc)", "series": ["Solutes and the host's own atoms diffusing along the Σ5 (210)[001] symmetric tilt boundary of Al (fcc), in which the moving element changes", "Diffusion of Si along grain boundaries of Al (fcc), in which the boundary changes", "Diffusion of Si along the Σ5 (210)[001] symmetric tilt boundary of metals, in which the host changes"], "method": "Plane-wave PAW r²SCAN, at a cutoff of 300 eV, with no spin–orbit coupling, zero-point energy, tunnelling or entropy. The periodic cell has 160 sites and one defect, 8.9 Å from its images. Its size is fixed, as are the atoms at its second boundary, 14.8 Å away. The perfect crystal's cell has 108 sites, and meshes that are about as dense. A learned potential proposed the defect's forms and the hops between them, some of several atoms at once, within about 4.5 Å of the boundary. An optimiser of ours then relaxed on r²SCAN's forces the forms that might be lowest, and the forms and saddles of the lowest routes, aiming at 0.03 eV/Å, on 4 k-points and with a Gaussian smearing of 0.25 eV. Those runs had no spin. It passed by those of the host's hops that the potential, corrected by the case's DFT results, put about 0.3 eV or more under their route's top. Hops in which atoms pass from site to site in a ring round the cell were left out. Each relaxed hop was traced from end to end, in steps that move no atom by more than about 1 Å, so a short one may have no points but its ends and its top. No frequencies were calculated. Each energy is a single point on 21 k-points, with a search for lower electronic states, extrapolated from a smearing of 0.15 eV. There the program solves a few k-points and interpolates to the rest, and the search's trials take a coarser mesh. The other methods are such single points on r²SCAN's deciding structures, on 21 k-points, scaled to their own volume of Al: PBEsol (300 eV, lengths × 1.0048) and RPBE (300 eV, lengths × 1.0177). Lengths, charges and moments are r²SCAN's. A route is a chain of hops that carries Si on without end, at least partly along the named direction, and its migration barrier is its highest point over that defect's lowest form. A guest and its vacancy or extra atom travel together, within about half the cell's width, so routes on which they part are left out. Each activation energy counts from the lowest state in its own cell, so where the boundary binds the mover it can have a higher one than the crystal and still carry more. An activation energy adds the cost of forming that defect from the lowest state of Si in the same cell, with the host's atoms taken from or given to the perfect crystal.", "known_errors": "In random cases without a gap, a second search, twice as hard and on another potential, changed the easiest direction's value by 0.03 eV on average (2% of the mean value), and by over 0.1 eV in 4 of 32, and the other direction's by 0.02 eV on average (1% of the mean value), and by over 0.1 eV in 3 of 32. In tests, mostly of metals' grain boundaries, a new search in a cell of about twice the area changed the easiest direction's value by 0.15 eV on average (8% of the mean value), and by over 0.1 eV in 7 of 12, and the other direction's by 0.13 eV on average (6% of the mean value), and by over 0.1 eV in 3 of 11. One ordered boundary or interface at 0 K isn't a real one, which is more disordered and has many routes.", "lab_check": "This sort missed its lab check, of activation energies in metals. Differences between guests in one metal were off by 0.41 eV, or 148% of their measured size. Differences between metals' self-diffusion were off by 0.50 eV, or 54% of their measured size. Most guests' measurements are of the triple product, which includes segregation, and were compared with the route's top over the guest in the perfect crystal. The median of three of our higher-energy boundaries stood for a polycrystal. Each was taken in its easiest direction, though a real polycrystal needs the harder ones too.", "clean_boundary": {"method": "r²SCAN", "crystal": "fcc", "sigma": 5, "disorientation_deg": 36.87, "energy_J_m2": 0.65, "excess_volume_A": 0.49, "work_of_separation_J_m2": 1.67, "roomiest_hole_radius_A": 2.34, "roomiest_hole_radius_in_the_bulk_A": 2.0, "repeat_in_coincidence_cells": 1, "found_by": "A search of 1,592 trials on interatomic potentials, ranked by the learned PET-MAD, varied the grains' slide, the boundary's number of atoms and its repeat, at the crystal's composition. r²SCAN relaxed the lowest candidates, and this is the lowest of those that ended soundly, or the simplest that ties with it."}, "in_the_perfect_crystal": [{"defect": "Si on a site", "searched": {"PET-MAD": {"starts": 5, "forms": 1}, "r²SCAN": {"forms": 1}}, "forms": [{"form": "A", "Si": {"neighbours_A": {"Al": [2.8, 2.8, 2.81, 2.81, 2.81, 2.81, 2.81, 2.81, 2.81, 2.81, 2.81, 2.81]}, "next_atom_beyond_those_A": 3.98, "Voronoi_volume_A3": 15.7, "from_the_nearest_Al_site_A": 0.01}, "over_the_lowest_form_eV": {"r²SCAN": 0.0}}], "lowest_form_over_the_lowest_state_of_Si_here_eV": {"r²SCAN": 0.0, "PBEsol": 0.0, "RPBE": 0.0}}, {"defect": "Si in place of Al, with one Al vacancy", "searched": {"PET-MAD": {"starts": 20, "forms": 6, "paths": 12}, "r²SCAN": {"forms": 5, "paths": 2, "further_tops_looked_at": 1}}, "forms": [{"form": "A", "Si": {"neighbours_A": {"Al": [2.75, 2.75, 2.75, 2.76, 2.81, 2.82, 2.83, 2.83, 2.83, 2.83, 2.83]}, "next_atom_beyond_those_A": 3.94, "Voronoi_volume_A3": 16.6, "from_the_nearest_Al_site_A": 0.04}, "emptiest_Al_site_before_it_was_emptied": {"neighbours_A": {"Al": [2.82, 2.82, 2.82, 2.82, 2.82, 2.82, 2.82, 2.82, 2.82, 2.82, 2.82, 2.82]}, "next_atom_beyond_those_A": 3.99, "Voronoi_volume_A3": 15.9}, "nearest_atom_to_that_site_now_A": 2.75, "Si_to_that_A": 2.79, "over_the_lowest_form_eV": {"r²SCAN": 0.0}}, {"form": "B", "Si": {"neighbours_A": {"Al": [2.79, 2.8, 2.81, 2.81, 2.81, 2.81, 2.81, 2.81, 2.81, 2.82, 2.83, 2.83]}, "next_atom_beyond_those_A": 3.98, "Voronoi_volume_A3": 15.7, "from_the_nearest_Al_site_A": 0.01}, "emptiest_Al_site_before_it_was_emptied": {"neighbours_A": {"Al": [2.82, 2.82, 2.82, 2.82, 2.82, 2.82, 2.82, 2.82, 2.82, 2.82, 2.82, 2.82]}, "next_atom_beyond_those_A": 3.99, "Voronoi_volume_A3": 15.9}, "nearest_atom_to_that_site_now_A": 2.78, "Si_to_that_A": 4.9, "over_the_lowest_form_eV": {"r²SCAN": 0.08}}, {"form": "C", "Si": {"neighbours_A": {"Al": [2.8, 2.8, 2.8, 2.8, 2.8, 2.81, 2.81, 2.81, 2.81, 2.82, 2.82, 2.82]}, "next_atom_beyond_those_A": 3.97, "Voronoi_volume_A3": 15.7, "from_the_nearest_Al_site_A": 0.01}, "emptiest_Al_site_before_it_was_emptied": {"neighbours_A": {"Al": [2.82, 2.82, 2.82, 2.82, 2.82, 2.82, 2.82, 2.82, 2.82, 2.82, 2.82, 2.82]}, "next_atom_beyond_those_A": 3.99, "Voronoi_volume_A3": 15.9}, "nearest_atom_to_that_site_now_A": 2.78, "Si_to_that_A": 4.01, "over_the_lowest_form_eV": {"r²SCAN": 0.09}}], "lowest_form_over_the_lowest_state_of_Si_here_eV": {"r²SCAN": 0.66, "PBEsol": 0.71, "RPBE": 0.59}, "main_hops": [{"hop": 1, "between_forms": ["A", "A"], "atoms_that_move_A": [["Si", 2.75]], "Si_at_the_top": {"neighbours_A": {"Al": [2.52, 2.52, 2.53, 2.53, 3.04, 3.05, 3.06, 3.07]}, "next_atom_beyond_those_A": 3.71, "Voronoi_volume_A3": 19.4}, "top_over_its_two_ends_eV": {"r²SCAN": [0.63, 0.63]}, "top_over_the_lowest_form_eV": {"r²SCAN": 0.63}}, {"hop": 2, "between_forms": ["A", "A"], "atoms_that_move_A": [["Al", 2.69]], "Al_at_the_top": {"neighbours_A": {"Si": [2.52], "Al": [2.58, 2.59, 2.63, 3.01, 3.02, 3.12, 3.12]}, "next_atom_beyond_those_A": 3.61, "Voronoi_volume_A3": 19.9}, "top_over_its_two_ends_eV": {"r²SCAN": [0.69, 0.69]}, "top_over_the_lowest_form_eV": {"r²SCAN": 0.69}}], "lowest_route_in_any_direction": {"hops_in_a_repeat": 4, "repeat_A": 2.83, "highest_hop": 2, "migration_barrier_eV": {"r²SCAN": 0.69, "PBEsol": 0.57, "RPBE": 0.52}}}, {"defect": "Si as an interstitial, or on a site beside an interstitial Al atom", "not_calculated": "The learned potential put this defect's forms, and any routes that it found, over 1 eV above another's."}], "at_the_boundary": [{"defect": "Si on a site", "searched": {"PET-MAD": {"starts": 21, "forms": 5}, "r²SCAN": {"forms": 3}}, "forms": [{"form": "A", "Si": {"height_A": 1.34, "neighbours_A": {"Al": [2.49, 2.65, 2.66, 2.67, 2.68, 2.72, 2.73, 3.03, 3.03, 3.09]}, "next_atom_beyond_those_A": 3.77, "Voronoi_volume_A3": 16.2, "from_the_nearest_Al_site_A": 0.09}, "over_the_lowest_form_eV": {"r²SCAN": 0.0}}], "lowest_form_over_the_lowest_state_of_Si_here_eV": {"r²SCAN": 0.0, "PBEsol": 0.03, "RPBE": 0.02}}, {"defect": "Si in place of Al, with one Al vacancy", "searched": {"PET-MAD": {"starts": 115, "forms": 93, "paths": 256}, "r²SCAN": {"forms": 15, "paths": 13, "further_tops_looked_at": 9}}, "forms": [{"form": "A", "Si": {"height_A": 1.32, "neighbours_A": {"Al": [2.48, 2.63, 2.64, 2.65, 2.71, 2.73, 2.77, 2.95, 2.98, 3.06]}, "next_atom_beyond_those_A": 3.75, "Voronoi_volume_A3": 16.0, "from_the_nearest_Al_site_A": 0.07}, "emptiest_Al_site_before_it_was_emptied": {"height_A": 1.27, "neighbours_A": {"Al": [2.54, 2.73, 2.73, 2.73, 2.76, 2.78, 2.78, 2.94, 2.99, 2.99]}, "next_atom_beyond_those_A": 3.86, "Voronoi_volume_A3": 16.9}, "nearest_atom_to_that_site_now_A": 2.12, "Si_to_that_A": 4.85, "over_the_lowest_form_eV": {"r²SCAN": 0.0}}, {"form": "B", "Si": {"height_A": 1.34, "neighbours_A": {"Al": [2.48, 2.64, 2.65, 2.66, 2.67, 2.72, 2.75, 2.95, 2.98, 3.13]}, "next_atom_beyond_those_A": 3.73, "Voronoi_volume_A3": 16.0, "from_the_nearest_Al_site_A": 0.11}, "emptiest_Al_site_before_it_was_emptied": {"height_A": 1.27, "neighbours_A": {"Al": [2.54, 2.73, 2.73, 2.73, 2.76, 2.78, 2.78, 2.94, 2.99, 2.99]}, "next_atom_beyond_those_A": 3.86, "Voronoi_volume_A3": 16.9}, "nearest_atom_to_that_site_now_A": 2.1, "Si_to_that_A": 4.01, "over_the_lowest_form_eV": {"r²SCAN": 0.0}}, {"form": "C", "Si": {"height_A": 1.33, "neighbours_A": {"Al": [2.48, 2.64, 2.65, 2.65, 2.68, 2.71, 2.74, 3.0, 3.0, 3.11]}, "next_atom_beyond_those_A": 3.74, "Voronoi_volume_A3": 16.0, "from_the_nearest_Al_site_A": 0.1}, "emptiest_Al_site_before_it_was_emptied": {"height_A": 1.27, "neighbours_A": {"Al": [2.54, 2.73, 2.73, 2.73, 2.76, 2.78, 2.78, 2.94, 2.99, 2.99]}, "next_atom_beyond_those_A": 3.86, "Voronoi_volume_A3": 16.9}, "nearest_atom_to_that_site_now_A": 2.09, "Si_to_that_A": 4.8, "over_the_lowest_form_eV": {"r²SCAN": 0.01}}, {"form": "D", "Si": {"height_A": 2.05, "neighbours_A": {"Al": [2.72, 2.74, 2.74, 2.76, 2.77, 2.78, 2.78, 2.84, 2.88, 2.99]}, "next_atom_beyond_those_A": 3.93, "Voronoi_volume_A3": 18.0, "from_the_nearest_Al_site_A": 0.09}, "emptiest_Al_site_before_it_was_emptied": {"height_A": 1.27, "neighbours_A": {"Al": [2.54, 2.73, 2.73, 2.73, 2.76, 2.78, 2.78, 2.94, 2.99, 2.99]}, "next_atom_beyond_those_A": 3.86, "Voronoi_volume_A3": 16.9}, "nearest_atom_to_that_site_now_A": 2.15, "Si_to_that_A": 2.81, "over_the_lowest_form_eV": {"r²SCAN": 0.21}}, {"form": "E", "Si": {"height_A": 1.95, "neighbours_A": {"Al": [2.68, 2.7, 2.74, 2.75, 2.83, 2.86, 2.88, 2.89, 2.89, 2.91]}, "next_atom_beyond_those_A": 3.88, "Voronoi_volume_A3": 17.8, "from_the_nearest_Al_site_A": 0.05}, "emptiest_Al_site_before_it_was_emptied": {"height_A": 1.27, "neighbours_A": {"Al": [2.54, 2.73, 2.73, 2.73, 2.76, 2.78, 2.78, 2.94, 2.99, 2.99]}, "next_atom_beyond_those_A": 3.86, "Voronoi_volume_A3": 16.9}, "nearest_atom_to_that_site_now_A": 2.14, "Si_to_that_A": 2.71, "over_the_lowest_form_eV": {"r²SCAN": 0.22}}, {"form": "F", "Si": {"height_A": 1.99, "neighbours_A": {"Al": [2.72, 2.74, 2.76, 2.8, 2.8, 2.81, 2.82, 2.83, 2.86, 2.94, 2.94]}, "next_atom_beyond_those_A": 3.89, "Voronoi_volume_A3": 16.8, "from_the_nearest_Al_site_A": 0.03}, "emptiest_Al_site_before_it_was_emptied": {"height_A": 1.27, "neighbours_A": {"Al": [2.54, 2.73, 2.73, 2.73, 2.76, 2.78, 2.78, 2.94, 2.99, 2.99]}, "next_atom_beyond_those_A": 3.86, "Voronoi_volume_A3": 16.9}, "nearest_atom_to_that_site_now_A": 2.13, "Si_to_that_A": 4.23, "over_the_lowest_form_eV": {"r²SCAN": 0.26}}, {"form": "G", "Si": {"height_A": 2.04, "neighbours_A": {"Al": [2.72, 2.72, 2.72, 2.78, 2.78, 2.79, 2.81, 2.85, 2.88, 2.89, 3.01]}, "next_atom_beyond_those_A": 3.96, "Voronoi_volume_A3": 16.7, "from_the_nearest_Al_site_A": 0.08}, "emptiest_Al_site_before_it_was_emptied": {"height_A": 1.97, "neighbours_A": {"Al": [2.76, 2.78, 2.78, 2.83, 2.83, 2.86, 2.87, 2.88, 2.88, 2.93, 2.93]}, "next_atom_beyond_those_A": 3.93, "Voronoi_volume_A3": 17.5}, "nearest_atom_to_that_site_now_A": 2.57, "Si_to_that_A": 5.64, "over_the_lowest_form_eV": {"r²SCAN": 0.46}}], "lowest_form_over_the_lowest_state_of_Si_here_eV": {"r²SCAN": 0.42, "PBEsol": 0.45, "RPBE": 0.4}, "main_hops": [{"hop": 1, "between_forms": ["F", "A"], "atoms_that_move_A": [["Si", 2.82], ["Al", 2.66], ["Al", 2.01]], "Si_at_the_top": {"height_A": 1.3, "neighbours_A": {"Al": [2.64, 2.71, 2.73, 2.81, 2.84, 2.9, 3.0, 3.11, 3.26]}, "next_atom_beyond_those_A": 3.46, "Voronoi_volume_A3": 19.2}, "top_over_its_two_ends_eV": {"r²SCAN": [0.15, 0.41]}, "top_over_the_lowest_form_eV": {"r²SCAN": 0.41}}, {"hop": 2, "between_forms": ["B", "D"], "atoms_that_move_A": [["Si", 2.86], ["Al", 2.56]], "Si_at_the_top": {"height_A": 1.31, "neighbours_A": {"Al": [2.54, 2.58, 2.6, 2.61, 2.68, 2.81, 3.14, 3.18]}, "next_atom_beyond_those_A": 3.58, "Voronoi_volume_A3": 18.4}, "top_over_its_two_ends_eV": {"r²SCAN": [0.46, 0.25]}, "top_over_the_lowest_form_eV": {"r²SCAN": 0.47}}, {"hop": 3, "between_forms": ["A", "one that isn't listed"], "atoms_that_move_A": [["Al", 2.4]], "Al_at_the_top": {"height_A": 1.93, "neighbours_A": {"Al": [2.58, 2.63, 2.64, 2.67, 2.83, 2.98, 3.04, 3.1]}, "next_atom_beyond_those_A": 3.58, "Voronoi_volume_A3": 19.3}, "top_over_the_lowest_form_eV": {"r²SCAN": 0.49}}, {"hop": 4, "between_forms": ["D", "E"], "atoms_that_move_A": [["Al", 2.68], ["Al", 2.66]], "Al_at_the_top": {"height_A": 1.22, "neighbours_A": {"Al": [2.63, 2.66, 2.7, 2.71, 2.72, 2.88, 2.94, 3.03]}, "next_atom_beyond_those_A": 3.42, "Voronoi_volume_A3": 18.6}, "top_over_its_two_ends_eV": {"r²SCAN": [0.34, 0.33]}, "top_over_the_lowest_form_eV": {"r²SCAN": 0.55}}, {"hop": 5, "between_forms": ["one that isn't listed", "one that isn't listed"], "atoms_that_move_A": [["Al", 2.65]], "Al_at_the_top": {"height_A": 1.27, "neighbours_A": {"Al": [2.58, 2.64, 2.66, 2.76, 2.94, 2.98, 3.2]}, "next_atom_beyond_those_A": 3.28, "Voronoi_volume_A3": 20.7}, "top_over_the_lowest_form_eV": {"r²SCAN": 0.59}}, {"hop": 6, "between_forms": ["E", "one that isn't listed"], "atoms_that_move_A": [["Al", 2.66]], "Al_at_the_top": {"height_A": 1.28, "neighbours_A": {"Al": [2.59, 2.65, 2.67, 2.74, 2.89, 2.96, 3.25, 3.28, 3.33], "Si": [3.33]}, "next_atom_beyond_those_A": 3.69, "Voronoi_volume_A3": 20.7}, "top_over_the_lowest_form_eV": {"r²SCAN": 0.6}}, {"hop": 7, "between_forms": ["F", "G"], "atoms_that_move_A": [["Al", 2.66]], "Al_at_the_top": {"height_A": 1.26, "neighbours_A": {"Al": [2.6, 2.64, 2.68, 2.74, 2.95, 2.97, 3.16]}, "next_atom_beyond_those_A": 3.34, "Voronoi_volume_A3": 20.8}, "top_over_its_two_ends_eV": {"r²SCAN": [0.35, 0.15]}, "top_over_the_lowest_form_eV": {"r²SCAN": 0.61}}, {"hop": 8, "between_forms": ["one that isn't listed", "G"], "atoms_that_move_A": [["Al", 2.43]], "Al_at_the_top": {"height_A": 1.34, "neighbours_A": {"Al": [2.62, 2.63, 2.68, 2.7, 2.7]}, "next_atom_beyond_those_A": 3.13, "Voronoi_volume_A3": 20.8}, "top_over_the_lowest_form_eV": {"r²SCAN": 0.62}}], "lowest_route_along_[001]": {"hops_in_a_repeat": 8, "repeat_A": {"[001]": 3.99, "[1-20]": 0.0}, "highest_hop": 4, "migration_barrier_eV": {"r²SCAN": 0.55, "PBEsol": 0.51, "RPBE": 0.45}}, "lowest_route_along_[1-20]": {"hops_in_a_repeat": 11, "repeat_A": {"[001]": 2.0, "[1-20]": 4.47}, "highest_hop": 8, "migration_barrier_eV": {"r²SCAN": 0.62, "PBEsol": 0.58, "RPBE": 0.52}}}, {"defect": "Si as an interstitial, or on a site beside an interstitial Al atom", "searched": {"PET-MAD": {"starts": 117, "forms": 32, "paths": 581}, "r²SCAN": {"forms": 10, "paths": 9, "further_tops_looked_at": 14}}, "forms": [{"form": "A", "Si": {"height_A": 0.01, "neighbours_A": {"Al": [2.46, 2.46, 2.58, 2.58, 2.59, 2.59, 2.67, 2.83, 2.84]}, "next_atom_beyond_those_A": 3.35, "Voronoi_volume_A3": 14.1, "from_the_nearest_Al_site_A": 2.24}, "over_the_lowest_form_eV": {"r²SCAN": 0.0}}, {"form": "B", "Si": {"height_A": 1.34, "neighbours_A": {"Al": [2.57, 2.58, 2.58, 2.63, 2.66, 2.73, 2.77, 2.86, 3.11, 3.17]}, "next_atom_beyond_those_A": 3.36, "Voronoi_volume_A3": 15.9, "from_the_nearest_Al_site_A": 0.26}, "Al_atom_farthest_off_a_site": {"height_A": 0.09, "neighbours_A": {"Al": [2.53, 2.57, 2.6, 2.63, 2.66, 2.68, 2.87, 2.92, 3.1, 3.31], "Si": [2.58]}, "next_atom_beyond_those_A": 4.03, "Voronoi_volume_A3": 14.7, "from_the_nearest_Al_site_A": 2.23}, "Si_to_that_A": 2.58, "host_atoms_well_off_their_sites": 1, "over_the_lowest_form_eV": {"r²SCAN": 0.33}}, {"form": "C", "Si": {"height_A": 0.13, "neighbours_A": {"Al": [2.45, 2.5, 2.52, 2.62, 2.64, 2.7, 2.79, 3.0, 3.06]}, "next_atom_beyond_those_A": 3.57, "Voronoi_volume_A3": 16.1, "from_the_nearest_Al_site_A": 2.18}, "host_atoms_well_off_their_sites": 1, "over_the_lowest_form_eV": {"r²SCAN": 0.47}}, {"form": "D", "Si": {"height_A": 1.57, "neighbours_A": {"Al": [2.5, 2.51, 2.54, 2.58, 2.59, 2.61, 2.88, 2.9, 3.08, 3.08]}, "next_atom_beyond_those_A": 3.53, "Voronoi_volume_A3": 15.2, "from_the_nearest_Al_site_A": 0.49}, "Al_atom_farthest_off_a_site": {"height_A": 0.26, "neighbours_A": {"Si": [2.51], "Al": [2.55, 2.65, 2.69, 2.81, 2.82, 2.89, 2.95, 2.96]}, "next_atom_beyond_those_A": 3.38, "Voronoi_volume_A3": 17.0, "from_the_nearest_Al_site_A": 1.85}, "Si_to_that_A": 2.51, "host_atoms_well_off_their_sites": 2, "over_the_lowest_form_eV": {"r²SCAN": 0.55}}, {"form": "E", "Si": {"height_A": 1.31, "neighbours_A": {"Al": [2.48, 2.55, 2.56, 2.58, 2.58, 2.82, 2.84]}, "next_atom_beyond_those_A": 3.32, "Voronoi_volume_A3": 17.3, "from_the_nearest_Al_site_A": 1.25}, "Al_atom_farthest_off_a_site": {"height_A": 0.02, "neighbours_A": {"Si": [2.55], "Al": [2.63, 2.64, 2.66, 2.72, 2.89, 2.9, 2.9, 3.12]}, "next_atom_beyond_those_A": 3.26, "Voronoi_volume_A3": 17.5, "from_the_nearest_Al_site_A": 1.95}, "Si_to_that_A": 2.55, "host_atoms_well_off_their_sites": 3, "over_the_lowest_form_eV": {"r²SCAN": 0.55}}, {"form": "F", "Si": {"height_A": 2.43, "neighbours_A": {"Al": [2.44, 2.57, 2.59, 2.59, 2.66, 2.67, 2.77]}, "next_atom_beyond_those_A": 3.2, "Voronoi_volume_A3": 16.7, "from_the_nearest_Al_site_A": 0.47}, "Al_atom_farthest_off_a_site": {"height_A": 0.19, "neighbours_A": {"Si": [2.44], "Al": [2.55, 2.69, 2.69, 2.72, 2.75, 2.75, 2.83, 2.84, 3.18]}, "next_atom_beyond_those_A": 3.6, "Voronoi_volume_A3": 15.7, "from_the_nearest_Al_site_A": 1.99}, "Si_to_that_A": 2.44, "host_atoms_well_off_their_sites": 3, "over_the_lowest_form_eV": {"r²SCAN": 0.88}}], "lowest_form_over_the_lowest_state_of_Si_here_eV": {"r²SCAN": 0.03, "PBEsol": 0.0, "RPBE": 0.0}, "main_hops": [{"hop": 1, "between_forms": ["A", "C"], "atoms_that_move_A": [["Al", 2.06]], "Al_at_the_top": {"height_A": 0.56, "neighbours_A": {"Al": [2.52, 2.53, 2.66, 2.75, 2.79, 2.88, 2.89], "Si": [2.89]}, "next_atom_beyond_those_A": 3.27, "Voronoi_volume_A3": 17.5}, "top_over_its_two_ends_eV": {"r²SCAN": [0.54, 0.07]}, "top_over_the_lowest_form_eV": {"r²SCAN": 0.54}}, {"hop": 2, "between_forms": ["D", "B"], "atoms_that_move_A": [["Al", 1.67]], "Al_at_the_top": {"height_A": 0.59, "neighbours_A": {"Si": [2.49], "Al": [2.56, 2.67, 2.75, 2.76, 2.82, 2.96, 2.97, 3.15]}, "next_atom_beyond_those_A": 3.46, "Voronoi_volume_A3": 17.4}, "top_over_its_two_ends_eV": {"r²SCAN": [0.02, 0.24]}, "top_over_the_lowest_form_eV": {"r²SCAN": 0.57}}, {"hop": 3, "between_forms": ["C", "B"], "atoms_that_move_A": [["Si", 2.14]], "Si_at_the_top": {"height_A": 0.66, "neighbours_A": {"Al": [2.46, 2.46, 2.64, 2.66, 2.67, 2.72, 2.95, 2.99]}, "next_atom_beyond_those_A": 3.23, "Voronoi_volume_A3": 16.5}, "top_over_its_two_ends_eV": {"r²SCAN": [0.12, 0.26]}, "top_over_the_lowest_form_eV": {"r²SCAN": 0.59}}, {"hop": 4, "between_forms": ["E", "F"], "atoms_that_move_A": [["Si", 1.75]], "Si_at_the_top": {"height_A": 2.13, "neighbours_A": {"Al": [2.45, 2.49, 2.51, 2.66]}, "next_atom_beyond_those_A": 2.97, "Voronoi_volume_A3": 17.7}, "top_over_its_two_ends_eV": {"r²SCAN": [0.42, 0.09]}, "top_over_the_lowest_form_eV": {"r²SCAN": 0.97}}, {"hop": 5, "between_forms": ["F", "one that isn't listed"], "atoms_that_move_A": [["Al", 1.73]], "Al_at_the_top": {"height_A": 0.14, "neighbours_A": {"Si": [2.41], "Al": [2.51, 2.75, 2.75, 2.84, 2.85, 2.91, 2.91]}, "next_atom_beyond_those_A": 3.21, "Voronoi_volume_A3": 17.2}, "top_over_the_lowest_form_eV": {"r²SCAN": 0.98}}], "lowest_route_along_[001]": {"hops_in_a_repeat": 6, "repeat_A": {"[001]": 4.0, "[1-20]": 0.0}, "highest_hop": 3, "migration_barrier_eV": {"r²SCAN": 0.59, "PBEsol": 0.5, "RPBE": 0.46}}, "lowest_route_along_[1-20]": {"hops_in_a_repeat": 9, "repeat_A": {"[001]": 2.0, "[1-20]": 4.47}, "highest_hop": 5, "migration_barrier_eV": {"r²SCAN": 0.98, "PBEsol": 0.9, "RPBE": 0.81}}}], "result": {"in the perfect crystal": {"carried_in_r²SCAN_by": "Si in place of Al, with one Al vacancy", "activation_energy_eV": {"r²SCAN": 1.35, "PBEsol": 1.28, "RPBE": 1.11}}, "along [001]": {"carried_in_r²SCAN_by": "Si as an interstitial, or on a site beside an interstitial Al atom", "activation_energy_eV": {"r²SCAN": 0.62, "PBEsol": 0.5, "RPBE": 0.46}}, "along [1-20]": {"carried_in_r²SCAN_by": "Si as an interstitial, or on a site beside an interstitial Al atom", "activation_energy_eV": {"r²SCAN": 1.01, "PBEsol": 0.9, "RPBE": 0.81}}, "segregation_energy_eV_negative_if_bound": {"r²SCAN": -0.34, "PBEsol": -0.3, "RPBE": -0.29}, "easiest_top_over_the_lowest_state_in_the_perfect_crystal_eV": {"r²SCAN": 0.28, "PBEsol": 0.2, "RPBE": 0.17}, "easiest_direction_less_the_perfect_crystal_eV": {"r²SCAN": -0.73, "PBEsol": -0.78, "RPBE": -0.66}, "agreement": "The methods agree on the sign. In r²SCAN, PBEsol and RPBE the activation energy is lower along the boundary. They span 0.12 eV, or 15% of the largest.", "with_the_segregation_energy_counted": {"about": "That difference plus the segregation energy is the change in the activation energy of the flux of Si, while it's dilute and in equilibrium with the perfect crystal. A strongly bound one soon fills its sites, and then gains less.", "easiest_direction_less_the_perfect_crystal_eV": {"r²SCAN": -1.07, "PBEsol": -1.08, "RPBE": -0.94}, "agreement": "The methods agree on the sign. In r²SCAN, PBEsol and RPBE that flux has a lower activation energy along the boundary. They span 0.14 eV, or 13% of the largest."}, "log10_rates": {"about": "The common logarithm of (kT/h) exp(−E/kT), per second, with that activation energy as E. The prefactor is assumed, and entropies and correlation are left out, so it may be off by a few powers of ten.", "at_100_C": {"easiest direction": {"r²SCAN": 4.5, "PBEsol": 6.1, "RPBE": 6.7, "spread": 2.2}, "perfect crystal": {"r²SCAN": -5.3, "PBEsol": -4.4, "RPBE": -2.1, "spread": 3.2}}, "at_400_C": {"easiest direction": {"r²SCAN": 8.5, "PBEsol": 9.4, "RPBE": 9.7, "spread": 1.2}, "perfect crystal": {"r²SCAN": 3.0, "PBEsol": 3.6, "RPBE": 4.8, "spread": 1.8}}}}, "structures": {"of": "Si as an interstitial, or on a site beside an interstitial Al atom, at the boundary, relaxed in r²SCAN", "cell_A": [[9.9866, 4.4662, 0.0], [0.0, 8.9323, 0.0], [0.0, 0.0, 29.5646]], "boundary_at_z_A": 14.78, "symbols": "Al Al Al Al Al Al Al Al Al Al Al Al Al Al Al Al Al Al Al Al Al Al Al Al Al Al Al Al Al Al Al Al Al Al Al Al Al Al Al Al Al Al Al Al Al Al Al Al Al Al Al Al Al Al Al Al Al Al Al Al Al Al Al Al Al Al Al Al Al Al Al Al Al Al Al Al Al Al Al Al Al Al Al Al Al Al Al Al Al Al Al Al Al Al Al Al Al Al Al Al Al Al Al Al Al Al Al Al Al Al Al Al Al Al Al Al Al Al Al Al Al Al Al Al Al Al Al Al Al Al Al Al Al Al Al Al Al Al Al Al Al Al Al Al Al Al Al Al Al Al Al Al Al Al Al Al Al Al Al Al Si", "lowest_form_A": [[2.0, 0.94, 0.0], [2.0, 3.58, 1.27], [0.0, 1.78, 1.97], [0.0, 1.78, 27.6], [2.0, 3.58, 28.3], [4.0, 5.4, 0.0], [4.0, 8.05, 1.27], [2.0, 6.25, 1.97], [2.0, 6.25, 27.6], [4.0, 8.05, 28.3], [7.99, 5.4, 0.0], [7.99, 8.05, 1.27], [5.99, 6.25, 1.97], [5.99, 6.25, 27.6], [7.99, 8.05, 28.3], [5.99, 9.87, 0.0], [5.99, 12.52, 1.27], [4.0, 10.72, 1.97], [4.0, 10.72, 27.6], [5.99, 12.52, 28.3], [9.99, 9.87, 0.0], [9.99, 12.52, 1.27], [7.99, 10.72, 1.97], [7.99, 10.72, 27.6], [9.99, 12.52, 28.3], [2.0, 0.02, 2.89], [2.0, 2.66, 3.83], [-0.0, 0.9, 4.69], [-0.0, 3.57, 5.58], [2.0, 1.78, 6.47], [-0.0, -0.01, 7.37], [0.01, 2.66, 8.25], [2.01, 0.87, 9.15], [1.99, 3.54, 10.05], [0.01, 1.77, 10.9], [0.02, 4.43, 11.86], [2.0, 2.67, 12.8], [0.06, 3.56, 14.79], [0.11, 0.86, 16.09], [2.0, 2.7, 16.79], [0.02, 4.46, 17.73], [0.01, 1.79, 18.67], [1.99, 3.56, 19.53], [2.01, 0.88, 20.42], [0.01, 2.67, 21.32], [-0.0, -0.01, 22.2], [2.0, 1.78, 23.1], [-0.0, 3.58, 23.99], [-0.0, 0.9, 24.88], [2.0, 2.66, 25.74], [2.0, 0.02, 26.67], [4.0, 4.49, 2.89], [3.99, 7.13, 3.84], [1.99, 5.36, 4.69], [2.0, 8.04, 5.58], [3.99, 6.24, 6.47], [2.0, 4.45, 7.37], [2.0, 7.14, 8.26], [3.99, 5.33, 9.15], [4.01, 8.01, 10.05], [2.0, 6.24, 10.91], [2.03, 8.88, 11.83], [4.0, 7.14, 12.8], [2.02, 5.35, 13.51], [2.0, 8.0, 14.79], [2.01, 5.37, 16.07], [4.0, 7.16, 16.79], [2.03, 8.9, 17.75], [2.0, 6.26, 18.66], [4.01, 8.03, 19.52], [3.99, 5.35, 20.42], [2.0, 7.15, 21.31], [2.0, 4.47, 22.2], [3.99, 6.25, 23.1], [2.0, 8.04, 23.99], [2.0, 5.36, 24.88], [3.99, 7.13, 25.73], [3.99, 4.49, 26.67], [7.99, 4.49, 2.9], [7.99, 7.13, 3.84], [5.99, 5.36, 4.69], [5.99, 8.04, 5.58], [7.99, 6.24, 6.48], [6.0, 4.46, 7.37], [5.99, 7.13, 8.25], [7.99, 5.33, 9.16], [7.99, 8.03, 9.98], [5.98, 6.24, 10.91], [5.98, 8.9, 11.85], [7.99, 7.17, 12.58], [5.9, 5.3, 13.49], [5.95, 8.04, 14.79], [5.89, 5.33, 16.1], [7.99, 7.19, 16.98], [5.98, 8.92, 17.72], [5.99, 6.26, 18.67], [7.99, 8.05, 19.59], [8.0, 5.34, 20.41], [5.99, 7.14, 21.32], [6.0, 4.46, 22.2], [7.99, 6.25, 23.09], [5.99, 8.04, 23.99], [5.99, 5.36, 24.88], [7.99, 7.13, 25.73], [7.99, 4.48, 26.67], [5.99, 8.95, 2.89], [5.99, 11.6, 3.83], [3.99, 9.83, 4.69], [3.99, 12.51, 5.58], [5.99, 10.71, 6.48], [4.0, 8.92, 7.37], [3.99, 11.6, 8.26], [5.99, 9.81, 9.16], [6.0, 12.48, 10.06], [4.0, 10.71, 10.91], [3.97, 13.35, 11.82], [6.0, 11.59, 12.81], [3.99, 9.82, 13.51], [4.01, 12.46, 14.79], [3.98, 9.83, 16.07], [6.01, 11.61, 16.77], [3.97, 13.37, 17.75], [4.0, 10.73, 18.66], [6.0, 12.5, 19.51], [5.99, 9.82, 20.41], [4.0, 11.61, 21.31], [4.0, 8.93, 22.2], [5.99, 10.72, 23.09], [3.99, 12.51, 23.99], [4.0, 9.83, 24.88], [5.99, 11.6, 25.73], [5.99, 8.95, 26.67], [9.99, 8.95, 2.89], [9.99, 11.6, 3.84], [7.98, 9.83, 4.68], [7.99, 12.51, 5.58], [9.99, 10.71, 6.48], [7.99, 8.93, 7.35], [7.99, 11.6, 8.26], [10.0, 9.81, 9.16], [9.99, 12.48, 10.06], [7.99, 10.7, 10.92], [7.99, 13.35, 11.86], [9.98, 11.59, 12.8], [7.99, 9.76, 13.5], [8.0, 12.33, 14.78], [7.99, 9.78, 16.07], [9.99, 11.61, 16.77], [8.0, 13.37, 17.71], [7.99, 10.72, 18.65], [9.99, 12.5, 19.51], [10.0, 9.82, 20.42], [7.99, 11.61, 21.3], [7.99, 8.93, 22.22], [9.99, 10.71, 23.09], [7.99, 12.51, 23.99], [7.99, 9.83, 24.89], [9.99, 11.6, 25.73], [9.99, 8.95, 26.67], [0.1, 0.84, 13.48], [-1.99, 1.61, 14.79]], "top_of_the_easiest_route_A": [[2.0, 0.94, 0.0], [2.0, 3.58, 1.27], [0.0, 1.78, 1.97], [0.0, 1.78, 27.6], [2.0, 3.58, 28.3], [4.0, 5.4, 0.0], [4.0, 8.05, 1.27], [2.0, 6.25, 1.97], [2.0, 6.25, 27.6], [4.0, 8.05, 28.3], [7.99, 5.4, 0.0], [7.99, 8.05, 1.27], [5.99, 6.25, 1.97], [5.99, 6.25, 27.6], [7.99, 8.05, 28.3], [5.99, 9.87, 0.0], [5.99, 12.52, 1.27], [4.0, 10.72, 1.97], [4.0, 10.72, 27.6], [5.99, 12.52, 28.3], [9.99, 9.87, 0.0], [9.99, 12.52, 1.27], [7.99, 10.72, 1.97], [7.99, 10.72, 27.6], [9.99, 12.52, 28.3], [1.99, 0.0, 2.89], [1.99, 2.63, 3.83], [-0.01, 0.84, 4.68], [-0.01, 3.51, 5.58], [1.98, 1.7, 6.47], [-0.02, -0.11, 7.36], [-0.02, 2.56, 8.25], [1.96, 0.74, 9.14], [1.97, 3.4, 10.07], [-0.01, 1.64, 10.91], [-0.03, 4.26, 11.86], [2.01, 2.46, 12.89], [-0.07, 0.71, 13.49], [-0.07, 3.55, 14.76], [0.08, 1.03, 16.03], [1.97, 2.93, 16.9], [0.05, 4.61, 17.78], [0.05, 1.93, 18.66], [2.05, 3.71, 19.56], [2.04, 1.0, 20.41], [0.04, 2.78, 21.31], [0.03, 0.09, 22.2], [2.02, 1.86, 23.09], [0.02, 3.64, 23.99], [0.02, 0.94, 24.87], [2.01, 2.7, 25.73], [2.0, 0.04, 26.67], [3.99, 4.46, 2.9], [3.98, 7.09, 3.83], [1.98, 5.31, 4.69], [1.98, 7.97, 5.58], [3.98, 6.16, 6.48], [1.98, 4.36, 7.38], [1.97, 7.02, 8.26], [3.96, 5.2, 9.15], [3.96, 7.86, 10.05], [1.95, 6.08, 10.9], [1.91, 8.7, 11.79], [3.96, 9.42, 13.32], [1.95, 5.15, 13.5], [1.9, 7.86, 14.64], [2.02, 5.5, 16.06], [3.96, 6.87, 12.74], [2.08, 9.07, 17.7], [2.06, 6.41, 18.64], [4.05, 8.17, 19.46], [4.03, 5.49, 20.41], [2.04, 7.26, 21.3], [2.04, 4.55, 22.21], [4.02, 6.33, 23.08], [2.02, 8.11, 23.98], [2.02, 5.41, 24.88], [4.01, 7.17, 25.73], [4.0, 4.5, 26.67], [7.98, 4.46, 2.9], [7.98, 7.1, 3.83], [5.98, 5.31, 4.68], [5.98, 7.97, 5.58], [7.97, 6.16, 6.47], [5.97, 4.36, 7.36], [5.97, 7.02, 8.25], [7.97, 5.21, 9.15], [7.98, 7.87, 10.03], [5.97, 6.07, 10.89], [6.0, 8.7, 11.76], [7.97, 6.97, 12.74], [5.99, 5.13, 13.48], [6.03, 7.69, 14.59], [6.06, 5.43, 16.06], [8.03, 7.27, 16.78], [6.04, 9.08, 17.67], [6.03, 6.4, 18.63], [8.02, 8.15, 19.51], [8.03, 5.47, 20.42], [6.03, 7.25, 21.3], [6.02, 4.56, 22.22], [8.01, 6.32, 23.09], [6.01, 8.11, 23.98], [6.0, 5.41, 24.89], [8.0, 7.17, 25.73], [8.0, 4.5, 26.67], [5.99, 8.93, 2.89], [5.98, 11.56, 3.83], [3.98, 9.78, 4.68], [3.98, 12.44, 5.58], [5.97, 10.63, 6.47], [3.97, 8.82, 7.37], [3.96, 11.49, 8.25], [5.97, 9.68, 9.13], [5.96, 12.34, 10.03], [3.95, 10.56, 10.89], [3.95, 13.17, 11.86], [5.93, 11.43, 12.71], [4.06, 7.37, 16.66], [4.01, 12.6, 14.9], [5.6, 10.26, 15.13], [6.1, 11.86, 17.02], [4.03, 13.56, 17.71], [4.04, 10.87, 18.6], [6.03, 12.66, 19.6], [6.03, 9.93, 20.4], [4.03, 11.71, 21.29], [4.03, 9.02, 22.18], [6.02, 10.79, 23.08], [4.01, 12.57, 23.98], [4.01, 9.88, 24.87], [6.01, 11.63, 25.73], [6.0, 8.97, 26.67], [9.98, 8.93, 2.89], [9.98, 11.56, 3.83], [7.98, 9.78, 4.68], [7.97, 12.44, 5.58], [9.97, 10.62, 6.48], [7.97, 8.82, 7.36], [7.96, 11.48, 8.26], [9.96, 9.68, 9.15], [9.94, 12.34, 10.04], [7.96, 10.55, 10.91], [7.96, 13.2, 11.83], [9.91, 11.42, 12.8], [7.92, 9.64, 13.52], [7.99, 12.43, 14.79], [8.15, 9.95, 16.09], [10.05, 11.78, 16.79], [8.08, 13.55, 17.73], [8.06, 10.86, 18.69], [10.04, 12.63, 19.52], [10.04, 9.94, 20.43], [8.03, 11.72, 21.32], [8.02, 9.02, 22.19], [10.02, 10.79, 23.1], [8.01, 12.57, 23.99], [8.01, 9.88, 24.88], [10.0, 11.63, 25.74], [9.99, 8.97, 26.67], [2.96, 10.14, 15.44]]}, "run_times": ["search for forms and paths on the learned potential PET-MAD, 20 runs (107 to 161 atoms): 2 to 857 s each on 8 vCPUs (AMD EPYC, Intel Xeon).", "search for forms and paths on the learned potential PET-MAD, 2 runs (159 to 161 atoms): 1,935 to 11,732 s each on 16 vCPUs (AMD EPYC, Intel Xeon).", "r²SCAN relaxations of forms, paths and saddles in the DFT code, 43 runs (107 to 161 atoms): 48 to 1,033 s each on 8 vCPUs (AMD EPYC, Intel Xeon).", "r²SCAN single point, with a search for lower electronic states, in the DFT code, 27 runs (159 to 161 atoms): 16 to 27 s each on one H100.", "PBEsol stresses of the perfect crystal, for its lattice, in the DFT code (1 atoms): 4 s on 16 vCPUs (AMD EPYC).", "PBEsol single point, with a search for lower electronic states, in the DFT code, 11 runs (159 to 161 atoms): 14 to 24 s each on one H100.", "RPBE stresses of the perfect crystal, for its lattice, in the DFT code (1 atoms): 4 s on 16 vCPUs (AMD EPYC).", "RPBE single point, with a search for lower electronic states, in the DFT code, 11 runs (159 to 161 atoms): 14 to 24 s each on one H100.", "r²SCAN single point, with a search for lower electronic states, in the DFT code (160 atoms): 15 s on one H200.", "PBEsol single point, with a search for lower electronic states, in the DFT code (160 atoms): 111 s on 16 vCPUs (AMD EPYC).", "RPBE single point, with a search for lower electronic states, in the DFT code (160 atoms): 113 s on 16 vCPUs (AMD EPYC).", "r²SCAN single point, with a search for lower electronic states, in the DFT code, 7 runs (107 to 108 atoms): 76 to 95 s each on 8 vCPUs (AMD EPYC).", "PBEsol single point, with a search for lower electronic states, in the DFT code, 5 runs (107 to 108 atoms): 37 to 47 s each on 8 vCPUs (AMD EPYC).", "RPBE single point, with a search for lower electronic states, in the DFT code, 5 runs (107 to 108 atoms): 39 to 50 s each on 8 vCPUs (AMD EPYC)."]}